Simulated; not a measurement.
{"material": "P6₃/mmc V₂AlC(0001) on C2/m Ga₄GeO₈(20-1)", "family": "metals on semiconductors and insulators", "design": {"substrate": "Ga4GeO8", "film": "V2AlC", "fit": 1}, "method": "One abrupt interface between two stoichiometric slabs in vacuum, at 0 K, with the film strained to the substrate. Indices are on the axes of each space group's standard setting. Each crystal was relaxed beforehand in r²SCAN+rVV10 in VASP. The learned potential PET-MAD ranked its faces and endings, and with D3 chose the arrangement, and but for magnetic metals and some other magnets set the film's thinning and inner displacements and each slab's far face, which DFT holds as they are. r²SCAN+rVV10 in our DFT code (PAW, 480 eV, dipole correction) relaxed up to 6 Å on each side of the interface, and the same atoms of each slab alone, for up to three pairs of endings. The values are those of the pair with the highest work of separation less the cost of its two cuts, which is the potential's less what the bare slabs gain in DFT. Band edges are those of the unstrained bulk crystals in HSE06, plus any spin–orbit shift from r²SCAN in VASP, lined up by the atoms' potentials in each slab's middle, and followed to the interface along any field there.", "check_against_measurements": {"summary": "The barriers were compared with published measurements on 249 pairs, whatever face was measured and with a pair's two barriers related by its measured gap, and were 0.45 eV off for electrons and 0.53 for holes (root mean square), with the largest misses on wide gaps. Their differences between two substrates under one metal beat predicting none, though for electrons only narrowly without the gaps of over 5 eV, but those between two metals on one substrate didn't: they were 0.44 eV off against 0.38, though 70% of those measured at 0.2 eV or more had the right sign. The works were compared with those of 62 pairs, mostly from liquid drops on ceramics or glass and then raised by 28% (the median by which the solid metals' calculated surface energies exceed their liquids' measured surface tensions), and were 0.76 J/m² too high on average, most of all on nitrides, SiC and diamond, and their differences were worse than predicting none (1.04 against 0.54 J/m²). The dipole is unchecked. Where two metals' barriers were calculated to differ by 0.65 eV or more, the measured difference was typically a third of that, so a ranking of metals is the calculation's, and may not hold in real contacts. The 25 electron barriers that were calculated at 0.6 eV or less, with 1.5 eV or more for holes, were 0.5 eV too low on average. About a fifth of the library was added after this comparison: most of its magnets, ordered alloys and semimetals, every crystal of over 24 atoms, and those with Pr, Nd or a noble gas. Eleven electron barriers with those metals, seven of them Cr's, were then 0.77 eV off, or 0.43 without Cr on BN, which was 2.2 eV too low. Three more were stopped unfinished.", "properties": {"electron barrier": {"bar": "missed, with an error in a change of substrate of 0.63 eV, against a bar of 0.40 and 1.31 for predicting no change", "least_change_taken_as_resolved": "0.65 eV"}, "hole barrier": {"bar": "missed, with an error in a change of substrate of 0.80 eV, against a bar of 0.40 and 1.71 for predicting no change", "least_change_taken_as_resolved": "0.8 eV"}}, "failed": {"a barrier's change between two metals on one substrate": "an error of 0.44 eV, against a bar of 0.40 and 0.38 for predicting no change", "work of separation": "an error in a change of 1.04 J/m², against a bar of 0.45 and 0.54 for predicting no change"}}, "known_limit": "Against measurements of liquid metals on crystals with a gap, this method's works of separation did worse than predicting no change. They are those of ideal, clean faces, and can be many times the measured ones, above all on diamond, SiC and nitrides. Our DFT code often warns that a k-mesh, which is shifted off Γ, lacks the crystal's symmetry. For 107 bulk crystals with that warning, the HSE06 gaps were within 0.1 eV of VASP's. Its effect on the slabs is untested.", "warnings": ["Nothing tests how far the two crystals would react in time, or whether this interface could be grown. Other faces, endings or oxygen contents can give very different values."], "caution": "Some of these results are doubtful; see the notes after them.", "substrate": {"formula": "Ga4GeO8", "space_group": "C2/m", "lattice_lengths_A": [12.183, 3.007, 9.402], "face": "(20-1)", "cells_in_the_ending": 1, "outer_planes_before_relaxing": "O, Ga at 1.0 Å, GaO₂ at 2.2 Å, O at 2.6 Å", "on_the_relaxed_bare_face": "each element's outermost atom lies at a depth of 0.0 Å for O, 0.9 Å for Ga and 3.1 Å for Ge", "hse06_gap_eV": 4.25, "r2scan_rvv10_gap_without_spin_orbit_coupling_eV": 3.02, "spin_orbit_coupling_included": true, "bare_ionisation_energy_eV": 10.05, "bare_electron_affinity_eV": 5.8}, "film": {"formula": "V2AlC", "space_group": "P6_3/mmc", "lattice_lengths_A": [2.88, 2.88, 13.097], "face": "(0001)", "cells_in_the_ending": 1, "outer_planes_before_relaxing": "V, C at 1.1 Å, V at 2.3 Å", "on_the_relaxed_bare_face": "each element's outermost atom lies at a depth of 0.0 Å for V, 1.0 Å for C and 4.2 Å for Al", "note": "The lattice lengths are the unstrained crystal's, and the bare levels the strained film's.", "bare_work_function_eV": 4.77}, "fit": "3 cells of V₂AlC(0001) on 1 of Ga₄GeO₈(20-1), with [11-20] along [010], in 23.2 Å² and 63 atoms; the film is strained by +4.4% and +3.1% in the plane and −2.4% along its normal", "values": {"electron_barrier_eV": 0.48, "hole_barrier_eV": 3.77, "work_of_separation_J_per_m2": 2.74, "shortest_distance_across_A": 1.95, "interface_dipole_eV": -1.51}, "standard_errors": {}, "definitions": {"electron_barrier_eV": "The substrate's conduction edge less the Fermi level.", "hole_barrier_eV": "The Fermi level less the substrate's valence edge.", "work_of_separation_J_per_m2": "The energy to part the interface into two relaxed slabs, with the film still strained.", "shortest_distance_across_A": "The shortest distance between an atom of the substrate and one of the film.", "interface_dipole_eV": "How far joining raises the film's levels against the substrate's, from where a common vacuum level puts them."}, "search": ["the learned potential PET-MAD, with D3's dispersion, relaxed 32 placings of 2 pairs of endings, and has a work of separation of 3.06 J/m² for this one", "Ga₄GeO₈ ends, before relaxing and in one cell of its face, in O, Ga at 1.0 Å, GaO₂ at 2.2 Å, O at 2.6 Å", "V₂AlC ends, before relaxing and in one cell of its face, in V, C at 1.1 Å, V at 2.3 Å"], "other_endings": [], "bonding": "shortest distance across 1.95 Å (V–O, the film's atom first); contacts within 1.17 times their covalent radii and 0.7 Å of both atoms' shortest: V–O 12.9 per nm² at 1.95–1.97 Å, V–Ga 4.3 per nm² at 2.82 Å", "structure": {"cell_A": [[3.007, 0.0, 0.0], [-1.504, 7.718, 0.0], [0.0, 0.0, 44.8]], "symbols": "O Ga O O Ga O Ge O Ga O O Ga O O Ga O O Ga O Ge O Ga O O Ga O O Ga O O Ga O Ge O Ga O O Ga O Al V C V Al V C V Al V C V Al V C V Al V C V Al V C V", "substrate_atoms": 39, "positions_from_the_learned_potential_A": [[-0.0, 1.1, 7.12], [1.5, 0.91, 8.0], [-0.0, 7.09, 9.15], [1.5, 2.36, 9.35], [-0.0, 3.65, 9.57], [1.5, 4.85, 9.47], [1.5, 6.59, 10.21], [-0.0, 0.54, 11.04], [1.5, 1.66, 11.3], [0.0, 3.11, 11.44], [-0.0, 6.04, 11.37], [0.0, 4.63, 12.55], [1.5, 1.54, 13.24], [1.5, 4.57, 13.57], [0.0, 1.45, 14.26], [1.5, 7.62, 15.27], [-0.0, 2.94, 15.4], [1.5, 4.31, 15.5], [-0.0, 5.46, 15.82], [0.0, 7.18, 16.44], [1.5, 1.19, 17.06], [-0.0, 2.34, 17.38], [1.5, 3.71, 17.48], [1.5, 6.74, 17.6], [1.5, 5.2, 18.61], [0.0, 2.07, 19.31], [0.0, 5.11, 19.64], [1.5, 2.01, 20.31], [1.5, 0.57, 21.47], [1.5, 3.51, 21.48], [-0.0, 4.95, 21.55], [1.5, 6.06, 21.85], [-0.0, 0.02, 22.61], [0.0, 1.76, 23.34], [1.5, 2.95, 23.33], [-0.0, 4.26, 23.62], [-0.0, 7.21, 23.68], [-0.0, 5.75, 24.9], [-0.01, 0.53, 25.91], [1.5, 3.1, 37.68], [-0.0, 3.95, 35.51], [1.5, 4.81, 34.43], [1.5, 3.09, 33.35], [-0.01, 3.94, 31.23], [1.5, 3.06, 29.08], [1.5, 4.8, 28.01], [-0.01, 3.97, 27.01], [0.0, 0.53, 37.68], [1.5, 1.38, 35.51], [-0.01, 2.24, 34.43], [-0.01, 0.52, 33.35], [1.49, 1.37, 31.23], [-0.01, 0.56, 29.11], [-0.01, 2.25, 28.01], [1.5, 1.25, 26.91], [0.0, 5.68, 37.68], [1.5, 6.52, 35.51], [-0.01, 7.38, 34.43], [-0.01, 5.66, 33.35], [1.49, 6.52, 31.23], [-0.01, 5.65, 29.09], [-0.01, 7.37, 28.09], [1.5, 6.59, 26.94]], "relaxed_positions_A": [[-0.0, 1.1, 7.12], [1.5, 0.91, 8.0], [-0.0, 7.09, 9.15], [1.5, 2.36, 9.35], [-0.0, 3.65, 9.57], [1.5, 4.85, 9.47], [1.5, 6.59, 10.21], [-0.0, 0.54, 11.04], [1.5, 1.66, 11.3], [0.0, 3.11, 11.44], [-0.0, 6.04, 11.37], [0.0, 4.63, 12.55], [1.5, 1.54, 13.24], [1.5, 4.57, 13.57], [0.0, 1.45, 14.26], [1.5, 7.62, 15.27], [0.0, 2.94, 15.4], [1.5, 4.31, 15.5], [0.0, 5.46, 15.82], [0.0, 7.18, 16.44], [1.5, 1.19, 17.06], [0.0, 2.34, 17.38], [1.5, 3.71, 17.48], [1.5, 6.74, 17.6], [1.5, 5.2, 18.61], [0.0, 2.07, 19.31], [0.0, 5.11, 19.64], [1.5, 2.02, 20.33], [1.5, 0.55, 21.42], [1.5, 3.51, 21.48], [-0.0, 4.93, 21.57], [1.5, 6.05, 21.82], [-0.0, 0.03, 22.57], [0.0, 1.76, 23.28], [1.5, 2.95, 23.39], [0.0, 4.28, 23.58], [-0.0, 7.22, 23.63], [0.0, 5.77, 24.84], [-0.0, 0.48, 25.84], [1.51, 3.05, 37.61], [-0.0, 3.9, 35.44], [1.5, 4.76, 34.37], [1.5, 3.04, 33.29], [-0.01, 3.89, 31.16], [1.5, 3.02, 29.02], [1.5, 4.74, 27.93], [-0.01, 3.87, 26.92], [0.0, 0.48, 37.61], [1.5, 1.33, 35.44], [-0.0, 2.18, 34.37], [-0.0, 0.47, 33.29], [1.5, 1.32, 31.16], [-0.0, 0.5, 29.05], [-0.0, 2.19, 27.97], [1.5, 1.22, 26.85], [0.0, 5.63, 37.61], [1.5, 6.47, 35.44], [-0.0, 7.33, 34.37], [-0.0, 5.61, 33.29], [1.5, 6.47, 31.16], [-0.0, 5.59, 29.02], [-0.0, 7.32, 28.01], [1.5, 6.55, 26.91]], "largest_force_eV_per_A": 0.069}, "notes_on_the_results": {"warnings": ["The joined cell has rearranged, moving an atom of O in Ga₄GeO₈ by 2.6 Å, and another search could end elsewhere.", "The crystals have begun to react or mix, and the values include that. These atoms have lost at least half of their shortest bonds to their own crystal, and are bonded to the other: 1 Ga of Ga₄GeO₈ (from O to V) and 1 O of Ga₄GeO₈ (from Ga to V)."]}, "run_times": ["structure search with the learned potential PET-MAD and D3 (63 atoms): 173 s on 16 vCPUs (AMD EPYC).", "r²SCAN+rVV10 potentials and edges of a bulk crystal in our DFT code (13 atoms): 10 s on 16 vCPUs (Intel Xeon).", "HSE06 band edges of a bulk crystal in our DFT code (13 atoms): 13 s on 16 vCPUs (Intel Xeon).", "r²SCAN+rVV10 relaxation of a slab in our DFT code, 3 runs (24 to 63 atoms): 14 to 80 s each on 16 vCPUs (AMD EPYC).", "r²SCAN+rVV10 single point of a slab in our DFT code, 3 runs (24 to 63 atoms): 31 to 201 s each on 16 vCPUs (AMD EPYC, Intel Xeon)."]}